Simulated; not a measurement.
{"subject": "The ideal tensile strength of the Σ5 (210)[001] symmetric tilt boundary of Cu (fcc), with Se in place of Cu", "series": ["Tensile strength of the Σ5 (210)[001] symmetric tilt boundary of Cu (fcc) with guests, at 7.0 atoms per nm²", "Tensile strength of grain boundaries of Cu (fcc) with Se"], "method": "Plane-wave PAW DFT in VASP 6.6.1 (our patched build, which its runs name), at 0 K, without vibrations or spin–orbit coupling. A periodic bicrystal is stretched along its boundaries' normal, with its width held at the bulk's and no shear strain, and its atoms are relaxed at each step. The strength is the highest normal stress on that path. r²SCAN, PBEsol and RPBE each have a path of their own, on their own lattice and with their own random shaking. The cell is too small for a crack or a dislocation to start locally, so this is an ideal strength, far above a real one. The cell has 30 sites, is 3.6 Å across at its narrowest, and has two equivalent boundaries about 12 Å apart. Their starting form was proposed by a search on potentials, relaxed by DFT in our DFT code, and scaled to VASP's lattice. Strains count from that clean cell's height. Each boundary has one Se atom for every 0.14 nm², started at the site that was lowest for it in a wider cell, though another may be lower at this coverage. Whether so much would gather there isn't tested. A large guest's path starts compressed, and that of a small one on a site may start stretched. The clean boundary is pulled in the same cell, which may be wider than its smallest repeat, and so weaker. The steps are of 3% strain, until the stress has fallen by a fifth, or for three steps after its highest. A bicrystal goes on past such a fall while it has slid more than it has opened, and for up to six steps after its highest while its stress is rising again. Two more, of 1.5% and 0.75%, then start from the highest point so far, and from any earlier peak that it fell a fifth from. Each step's start is shaken by 0.02 Å, and relaxed without symmetry, by an optimiser of ours, to 0.008 eV/Å, or until its stress is 30% under the highest. So a stress that is marked as not fully relaxed shows only where we stopped, and might have fallen to nothing. No test for saddles follows, and the highest point usually lies slightly past an instability. The datasets are Cu and Se, the cutoff is 450 eV, and the Gaussian smearing is 0.15 eV. The bicrystal's mesh is 9×7×1. Stresses are corrected for the basis's own (Pulay) stress, which was found from the bulk's energies, and is +0.9 GPa in r²SCAN. The k-points that are listed for the lattice's runs are counted before the crystal's symmetry reduced them. The paths have no spin.", "known_errors": "In our tests, other shaking and a finer k-mesh changed 15 strengths of six boundaries by a median 2%, but one by over 10% (Cu with Bi), and moved Cu's stresses before the peak by up to 9% of its strength, and Al's by about 5%. Merely rerunning an Ir boundary that rearranges changed its strength by up to 12%. Doubling the cell's narrow side lowered the strength of Mo's Σ5 (310) by 11%, and made the Σ3 (111) of Mo and W give way sooner too, but didn't change that of NiAl's Σ5 (310). A second code, our DFT code, with the unstretched cell's height and shear relaxed, gave seven r²SCAN strengths from 5% lower to 0.5% higher. ", "lab_check": "This sort passed its lab check, of the sign of a guest's effect in metals, but with no margin. By the median of two or three boundaries, r²SCAN had the right sign for 36 of 37 pairs of guest and metal that mechanical tests find embrittled, and for 4 of 6 that they find strengthened. Three of those six changes are within 2% of zero, and it wrongly has Th weaken Ir by about 30%. Two more pairs had too few values. Most of the measurements are loose, and the strengths' sizes are unchecked.", "doubts": ["Some of these results are doubtful; see the notes after them."], "the_clean_boundary": {"strain_percent_and_stress_GPa": {"r²SCAN": [[0.0, 0.1], [3.0, 5.1], [6.0, 9.4], [9.0, 12.8], [12.0, 15.6], [15.0, 17.8], [16.5, 18.8], [17.25, 19.2], [18.0, 10.7, "not fully relaxed"]], "PBEsol": [[0.0, 0.2], [3.0, 5.4], [6.0, 9.8], [9.0, 13.3], [12.0, 16.2], [15.0, 18.5], [18.0, 20.2], [21.0, 21.4], [21.75, 14.6, "not fully relaxed"], [22.5, 15.1, "not fully relaxed"], [24.0, 14.5, "not fully relaxed"]], "RPBE": [[0.0, -0.2], [3.0, 3.8], [6.0, 7.1], [9.0, 9.7], [12.0, 11.7], [15.0, 13.4], [18.0, 14.8], [18.75, 9.6, "not fully relaxed"], [19.5, 9.9, "not fully relaxed"], [21.0, 9.8, "not fully relaxed"]]}, "strength_GPa": {"r²SCAN": 19.2, "PBEsol": 21.4, "RPBE": 14.8}, "r²SCAN_at_the_highest_stress": {"mean_sideways_stress_GPa": 13.2, "shear_stress_on_the_plane_GPa": 0.0}, "r²SCAN_structures": {"most_stretched_bond": {"atoms": "Cu–Cu", "length_A": {"at_0_percent": 2.66, "at_the_highest_stress": 3.28}, "its_nearer_atom_from_a_boundary_A": 0.0}, "roomiest_hole": {"at_0_percent": {"radius_to_the_nearest_nucleus_A": 2.0, "that_atom's_first_distance_from_a_boundary_A": 2}, "at_the_highest_stress": {"radius_to_the_nearest_nucleus_A": 2.3, "that_atom's_first_distance_from_a_boundary_A": 0}, "at_18_percent_not_fully_relaxed": {"radius_to_the_nearest_nucleus_A": 2.9, "that_atom's_first_distance_from_a_boundary_A": 2}}, "largest_sideways_slip_between_neighbours_A": {"at_the_highest_stress": 0.1, "at_18_percent_not_fully_relaxed": 0.7}}}, "the_boundary_with_Se": {"strain_percent_and_stress_GPa": {"r²SCAN": [[0.0, -8.1], [3.0, -3.0], [6.0, 2.1], [9.0, 6.1], [12.0, 6.9], [15.0, 9.8], [18.0, 12.0], [21.0, 14.0], [21.75, 14.5], [22.5, 9.4, "not fully relaxed"], [24.0, 9.6, "not fully relaxed"]], "PBEsol": [[0.0, -6.8], [3.0, -1.1], [6.0, 3.3], [9.0, 7.4], [10.5, 8.9], [11.25, 5.9, "not fully relaxed"], [12.0, 5.2, "not fully relaxed"], [15.0, 7.0], [18.0, 9.6], [18.75, 9.8], [19.5, 3.9, "not fully relaxed"], [21.0, 6.8, "not fully relaxed"]], "RPBE": [[0.0, -5.7], [3.0, -1.6], [6.0, 1.9], [9.0, 2.9], [9.75, 1.8, "not fully relaxed"], [10.5, 1.2, "not fully relaxed"], [12.0, 2.3, "not fully relaxed"], [15.0, 4.9], [16.5, 5.9], [17.25, 6.2], [18.0, 1.6, "not fully relaxed"]]}, "last_stress_before_it_first_gave_way_GPa": {"r²SCAN": 6.1, "PBEsol": 8.9}, "strength_GPa": {"r²SCAN": 14.5, "PBEsol": 9.8, "RPBE": 6.2}, "r²SCAN_at_the_highest_stress": {"mean_sideways_stress_GPa": 8.8, "shear_stress_on_the_plane_GPa": 0.0}, "r²SCAN_structures": {"most_stretched_bond": {"atoms": "Cu–Cu", "length_A": {"at_0_percent": 2.86, "at_the_highest_stress": 5.42}, "its_nearer_atom_from_a_boundary_A": 0.3}, "roomiest_hole": {"at_0_percent": {"radius_to_the_nearest_nucleus_A": 2.1, "that_atom's_first_distance_from_a_boundary_A": 1}, "at_the_highest_stress": {"radius_to_the_nearest_nucleus_A": 2.4, "that_atom's_first_distance_from_a_boundary_A": 1}, "at_24_percent_not_fully_relaxed": {"radius_to_the_nearest_nucleus_A": 2.9, "that_atom's_first_distance_from_a_boundary_A": 1}}, "largest_sideways_slip_between_neighbours_A": {"at_the_highest_stress": 2.5, "at_24_percent_not_fully_relaxed": 2.7}}}, "result": {"strength_GPa": {"r²SCAN": 14.5, "PBEsol": 9.8, "RPBE": 6.2}, "change_from_the_clean_boundary_percent": {"r²SCAN": -24.4, "PBEsol": -54.2, "RPBE": -57.7}, "agreement": "The methods span 57% of the highest strength. In r²SCAN, PBEsol and RPBE it's weaker than the clean boundary. In r²SCAN, PBEsol and RPBE a boundary rearranged before its highest stress, so that comparison is less sure. In r²SCAN, PBEsol and RPBE that strength is of parted grains that only the guests hold. The boundary had first given way at no less than 6.1 GPa in r²SCAN and 8.9 GPa in PBEsol."}, "structure": {"about": "The bicrystal at its highest stress, relaxed in r²SCAN, in Cartesian Å. Its boundaries began near 0.5 and 0.0 of its height.", "cell": [[3.583, 0.0, 0.0], [-1.791, 4.006, 0.0], [0.0, 0.0, 30.115]], "atoms": ["Cu 1.85 -0.66 0.69", "Cu 1.85 1.81 1.88", "Cu 3.64 0.21 2.59", "Cu 0.06 2.65 3.47", "Cu 1.85 1.04 4.38", "Cu 1.85 3.47 5.25", "Cu 0.06 1.89 6.11", "Cu 1.85 0.30 7.01", "Cu 1.85 2.72 7.86", "Cu 3.64 1.14 8.74", "Cu 1.85 -0.44 9.65", "Cu 1.85 2.00 10.46", "Cu 3.64 0.38 11.33", "Cu 0.08 2.75 12.30", "Cu -0.06 4.68 15.74", "Cu -0.06 2.19 16.93", "Cu -1.84 3.80 17.63", "Cu 1.74 1.36 18.52", "Cu -0.06 2.96 19.42", "Cu -0.06 0.53 20.30", "Cu 1.74 2.11 21.15", "Cu -0.06 3.69 22.05", "Cu -0.06 1.27 22.90", "Cu -1.85 2.85 23.79", "Cu -0.06 4.43 24.69", "Cu -0.06 1.99 25.50", "Cu -1.84 3.60 26.37", "Cu 1.72 1.23 27.36", "Se -0.04 0.74 13.85", "Se 1.83 3.29 28.87"]}, "notes_on_the_results": {"doubts": ["In r²SCAN, PBEsol and RPBE, the boundary with Se had parted by its highest stress, with no bond left between the grains' own atoms, so that stress is what the guest's own bonds bear across the gap, and not what the intact boundary bore.", "In PBEsol and RPBE, the boundary with Se has a step that didn't converge, so its highest stress is less sure."]}, "run_times": ["r²SCAN stresses of the perfect crystal, for its lattice, in VASP (1 atoms): 138 s on 16 vCPUs (AMD EPYC).", "PBEsol stresses of the perfect crystal, for its lattice, in VASP (1 atoms): 50 s on 16 vCPUs (AMD EPYC).", "RPBE stresses of the perfect crystal, for its lattice, in VASP (1 atoms): 86 s on 16 vCPUs (AMD EPYC).", "r²SCAN relaxation in VASP, 20 runs (30 atoms): 1,199 to 6,098 s each on 32 vCPUs (AMD EPYC, Intel Xeon).", "PBEsol relaxation in VASP, 23 runs (30 atoms): 342 to 2,139 s each on 32 vCPUs (AMD EPYC, Intel Xeon).", "RPBE relaxation in VASP, 21 runs (30 atoms): 442 to 2,627 s each on 32 vCPUs (AMD EPYC, Intel Xeon)."]}